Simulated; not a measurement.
{"material": "R-3c LaAlO₃(0001) on P6₃/mmc MoS₂(0001)", "family": "junctions of semiconductors and insulators", "design": {"substrate": "MoS2", "film": "LaAlO3", "fit": 1}, "method": "One abrupt interface between two stoichiometric slabs in vacuum, at 0 K, with the film strained to the substrate. Indices are on the axes of each space group's standard setting. Each crystal was relaxed beforehand in r²SCAN+rVV10 in VASP. The learned potential PET-MAD ranked its faces and endings, and with D3 chose the arrangement, and but for magnetic metals and some other magnets set the film's thinning and inner displacements and each slab's far face, which DFT holds as they are. r²SCAN+rVV10 in our DFT code (PAW, 480 eV, dipole correction) relaxed up to 6 Å on each side of the interface, and the same atoms of each slab alone, for up to three pairs of endings. The values are those of the pair with the highest work of separation less the cost of its two cuts, which is the potential's less what the bare slabs gain in DFT. Band edges are those of the unstrained bulk crystals in HSE06, plus any spin–orbit shift from r²SCAN in VASP, lined up by the atoms' potentials in each slab's middle, and followed to the interface along any field there.", "check_against_measurements": {"summary": "The valence offsets were compared with published measurements on 103 pairs, whatever face was measured, and the conduction offsets on 40, many of them derived from measured gaps. They were 0.91 and 0.93 eV off (root mean square). Half of the valence offsets were within 0.38 eV, but 19 missed by over 1 eV, and the worst by 3.9 eV. Sorted afterwards, those with a face that is said to be made neutral by a partly filled plane, or with a warning of a field, did no better than predicting no change, and those with a gap of over 6 eV were about 1.2 eV off. The work and the dipole are unchecked. About a fifth of the library was added after this comparison: most of its magnets, ordered alloys and semimetals, every crystal of over 24 atoms, and those with Pr, Nd or a noble gas.", "properties": {"valence offset": {"bar": "missed, with a mean error in a change of 0.92 eV, against a bar of 0.35 and 1.76 for predicting no change", "least_change_taken_as_resolved": "0.95 eV"}, "conduction offset": {"bar": "missed, with a mean error in a change of 0.70 eV, against a bar of 0.35 and 1.42 for predicting no change", "least_change_taken_as_resolved": "0.95 eV"}}}, "warnings": ["Nothing tests how far the two crystals would react in time, or whether this interface could be grown. Other faces, endings or oxygen contents can give very different values."], "caution": "Some of these results are doubtful; see the notes after them.", "substrate": {"formula": "MoS2", "space_group": "P6_3/mmc", "lattice_lengths_A": [3.175, 3.175, 12.402], "face": "(0001)", "cells_in_the_ending": 1, "outer_planes_before_relaxing": "S, Mo at 1.6 Å", "on_the_relaxed_bare_face": "each element's outermost atom lies at a depth of 0.0 Å for S and 1.6 Å for Mo", "hse06_gap_eV": 1.45, "r2scan_rvv10_gap_without_spin_orbit_coupling_eV": 1.01, "spin_orbit_coupling_included": true, "bare_ionisation_energy_eV": 5.73, "bare_electron_affinity_eV": 4.29}, "film": {"formula": "LaAlO3", "space_group": "R-3c", "lattice_lengths_A": [5.35, 5.35, 13.066], "face": "(0001)", "cells_in_the_ending": 2, "outer_planes_before_relaxing": "LaO₃, Al₂ at 1.1 Å, La₂O₆ at 2.2 Å", "on_the_relaxed_bare_face": "each element's outermost atom lies at a depth of 0.0 Å for O, 0.2 Å for La and 1.4 Å for Al", "note": "The lattice lengths are the unstrained crystal's, and the bare levels the strained film's.", "hse06_gap_eV": 5.24, "r2scan_rvv10_gap_without_spin_orbit_coupling_eV": 4.34, "spin_orbit_coupling_included": true, "bare_ionisation_energy_eV": 7.21, "bare_electron_affinity_eV": 1.97}, "fit": "2 cells of LaAlO₃(0001) on 6 of MoS₂(0001), with [2-1-10] along [1-100], in 52.4 Å² and 162 atoms; the film is strained by +2.8% and +2.8% in the plane and −1.0% along its normal", "values": {"valence_offset_eV": -1.59, "conduction_offset_eV": 2.21, "work_of_separation_J_per_m2": 0.37, "shortest_distance_across_A": 2.94, "interface_dipole_eV": -0.11, "alignment": "straddling (type I), with the lower conduction edge in MoS₂ and the higher valence edge in MoS₂"}, "standard_errors": {}, "definitions": {"valence_offset_eV": "The film's valence edge less the substrate's.", "conduction_offset_eV": "The film's conduction edge less the substrate's.", "work_of_separation_J_per_m2": "The energy to part the interface into two relaxed slabs, with the film still strained.", "shortest_distance_across_A": "The shortest distance between an atom of the substrate and one of the film.", "interface_dipole_eV": "How far joining raises the film's levels against the substrate's, from where a common vacuum level puts them."}, "search": ["the learned potential PET-MAD, with D3's dispersion, relaxed 32 placings, and has a work of separation of 0.48 J/m² for this one", "MoS₂ ends, before relaxing and in one cell of its face, in S, Mo at 1.6 Å", "LaAlO₃(0001) is made neutral by a partly filled outer plane, and ends, before relaxing and in 2 cells of its face, in LaO₃, Al₂ at 1.1 Å, La₂O₆ at 2.2 Å"], "other_endings": [], "bonding": "shortest distance across 2.94 Å (O–S, the film's atom first); contacts within 1.17 times their covalent radii and 0.7 Å of both atoms' shortest: La–S 5.7 per nm² at 3.23–3.30 Å", "structure": {"cell_A": [[0.0, 5.499, 0.0], [-9.524, 0.0, 0.0], [0.0, 0.0, 57.6]], "symbols": "S Mo S S Mo S S Mo S S Mo S S Mo S S Mo S S Mo S S Mo S S Mo S S Mo S S Mo S S Mo S S Mo S S Mo S S Mo S S Mo S S Mo S S Mo S S Mo S S Mo S S Mo S S Mo S S Mo S S Mo S La O O O Al Al La O O O La O O O Al Al La O O O La O O O Al Al La O O O La O O O Al Al La O O O La O O O Al Al La O O O La O O O Al Al La O O O La O O O Al Al La O O O La O O O Al Al La O O O La O O O Al Al O O La O", "substrate_atoms": 72, "positions_from_the_learned_potential_A": [[-4.76, 0.92, 6.84], [-6.35, 1.83, 8.39], [-4.76, 0.92, 9.95], [-6.35, 1.83, 13.0], [-4.76, 0.92, 14.55], [-6.35, 1.83, 16.11], [-4.76, 0.92, 19.2], [-6.35, 1.83, 20.75], [-4.76, 0.92, 22.31], [-6.34, 1.84, 25.32], [-4.75, 0.91, 26.88], [-6.34, 1.86, 28.42], [-6.35, 3.67, 6.84], [-7.94, 4.58, 8.39], [-6.35, 3.67, 9.95], [-7.94, 4.58, 13.0], [-6.35, 3.67, 14.55], [-7.94, 4.58, 16.11], [-6.35, 3.67, 19.2], [-7.94, 4.58, 20.75], [-6.35, 3.67, 22.31], [-7.94, 4.6, 25.32], [-6.34, 3.68, 26.87], [-7.93, 4.59, 28.42], [-1.59, 0.92, 6.84], [-3.18, 1.83, 8.39], [-1.59, 0.92, 9.95], [-3.17, 1.83, 13.0], [-1.59, 0.92, 14.55], [-3.17, 1.83, 16.11], [-1.59, 0.92, 19.2], [-3.17, 1.83, 20.75], [-1.59, 0.92, 22.31], [-3.17, 1.83, 25.32], [-1.6, 0.91, 26.89], [-3.18, 1.84, 28.44], [-3.18, 3.67, 6.84], [-4.76, 4.58, 8.39], [-3.18, 3.67, 9.95], [-4.76, 4.58, 13.0], [-3.17, 3.67, 14.55], [-4.76, 4.58, 16.11], [-3.17, 3.67, 19.2], [-4.76, 4.58, 20.75], [-3.17, 3.67, 22.31], [-4.75, 4.59, 25.31], [-3.17, 3.67, 26.88], [-4.75, 4.58, 28.43], [-7.94, 0.92, 6.84], [-0.0, 1.83, 8.39], [-7.94, 0.92, 9.95], [-0.0, 1.83, 13.0], [-7.94, 0.92, 14.55], [-0.0, 1.83, 16.11], [-7.94, 0.92, 19.2], [-0.0, 1.83, 20.75], [-7.94, 0.92, 22.31], [-0.01, 1.84, 25.33], [-7.94, 0.93, 26.87], [-0.01, 1.85, 28.43], [-0.0, 3.67, 6.84], [-1.59, 4.58, 8.39], [-0.0, 3.67, 9.95], [-1.59, 4.58, 13.0], [-0.0, 3.67, 14.55], [-1.59, 4.58, 16.11], [-0.0, 3.67, 19.2], [-1.59, 4.58, 20.75], [-0.0, 3.67, 22.31], [-1.59, 4.59, 25.32], [-0.01, 3.68, 26.88], [-1.6, 4.58, 28.44], [-3.26, 3.33, 50.49], [-1.15, 4.44, 50.23], [-3.08, 1.03, 50.37], [-5.5, 3.64, 50.76], [-6.27, 3.55, 49.25], [-1.68, 0.47, 49.38], [-0.04, 3.53, 48.41], [-4.72, 3.26, 48.31], [-2.15, 2.33, 48.36], [-2.65, 5.05, 48.16], [-4.71, 0.76, 48.29], [-0.09, 0.65, 48.41], [-6.91, 4.99, 48.43], [-7.3, 2.3, 48.5], [-3.15, 3.5, 47.23], [-7.94, 0.8, 47.47], [-6.4, 3.52, 46.16], [-1.58, 3.71, 46.17], [-4.2, 4.72, 46.15], [-3.76, 1.98, 46.22], [-1.51, 0.8, 46.21], [-6.33, 0.99, 46.28], [-8.85, 2.07, 46.24], [-8.58, 4.82, 46.28], [-9.52, 3.54, 45.16], [-4.75, 0.76, 45.14], [-3.17, 3.53, 44.07], [-7.93, 3.35, 44.07], [-5.39, 2.26, 44.07], [-5.71, 5.01, 44.06], [-7.93, 0.79, 44.07], [-3.17, 0.6, 44.07], [-0.63, 5.01, 44.07], [-0.95, 2.26, 44.06], [-6.34, 3.53, 42.99], [-1.58, 0.79, 42.99], [-9.52, 3.53, 41.91], [-4.75, 3.72, 41.91], [-7.29, 4.81, 41.91], [-6.97, 2.07, 41.91], [-4.76, 0.78, 41.91], [-9.51, 0.97, 41.91], [-2.53, 2.06, 41.91], [-2.21, 4.82, 41.91], [-3.17, 3.53, 40.83], [-7.93, 0.78, 40.83], [-6.34, 3.53, 39.76], [-1.58, 3.35, 39.75], [-8.56, 2.26, 39.76], [-8.88, 5.01, 39.75], [-1.58, 0.79, 39.76], [-6.34, 0.6, 39.75], [-3.8, 5.01, 39.76], [-4.12, 2.26, 39.75], [-9.52, 3.53, 38.68], [-4.75, 0.79, 38.68], [-3.17, 3.53, 37.6], [-7.92, 3.72, 37.6], [-0.94, 4.81, 37.6], [-0.62, 2.07, 37.6], [-7.93, 0.78, 37.6], [-3.16, 0.97, 37.6], [-5.71, 2.06, 37.6], [-5.39, 4.82, 37.6], [-6.35, 3.55, 36.5], [-1.57, 0.77, 36.5], [-0.06, 3.51, 35.45], [-4.76, 3.3, 35.39], [-2.26, 2.21, 35.41], [-2.52, 4.96, 35.43], [-4.71, 0.79, 35.51], [-9.51, 0.59, 35.5], [-6.89, 5.11, 35.52], [-7.38, 2.34, 35.46], [-3.16, 3.5, 34.21], [-7.94, 0.84, 34.43], [-6.37, 3.59, 33.26], [-1.49, 3.68, 33.29], [-4.15, 4.84, 33.32], [-3.8, 2.02, 33.08], [-1.54, 0.75, 33.27], [-6.35, 1.14, 33.39], [-9.01, 2.0, 33.32], [-8.43, 4.77, 33.51], [-9.4, 3.78, 32.32], [-4.85, 0.72, 32.45], [-7.96, 3.24, 31.36], [-5.73, 0.18, 31.08], [-7.9, 0.89, 31.1], [-0.42, 5.3, 31.45]], "relaxed_positions_A": [[-4.76, 0.92, 6.84], [-6.35, 1.83, 8.39], [-4.76, 0.92, 9.95], [-6.35, 1.83, 13.0], [-4.76, 0.92, 14.55], [-6.35, 1.83, 16.11], [-4.76, 0.92, 19.2], [-6.35, 1.83, 20.75], [-4.76, 0.92, 22.31], [-6.35, 1.86, 25.4], [-4.77, 0.93, 26.96], [-6.35, 1.87, 28.5], [-6.35, 3.67, 6.84], [-7.94, 4.58, 8.39], [-6.35, 3.67, 9.95], [-7.94, 4.58, 13.0], [-6.35, 3.67, 14.55], [-7.94, 4.58, 16.11], [-6.35, 3.67, 19.2], [-7.94, 4.58, 20.75], [-6.35, 3.67, 22.31], [-7.95, 4.61, 25.4], [-6.35, 3.7, 26.95], [-7.94, 4.61, 28.5], [-1.59, 0.92, 6.84], [-3.18, 1.83, 8.39], [-1.59, 0.92, 9.95], [-3.17, 1.83, 13.0], [-1.59, 0.92, 14.55], [-3.17, 1.83, 16.11], [-1.59, 0.92, 19.2], [-3.17, 1.83, 20.75], [-1.59, 0.92, 22.31], [-3.18, 1.84, 25.4], [-1.6, 0.93, 26.96], [-3.19, 1.85, 28.52], [-3.18, 3.67, 6.84], [-4.76, 4.58, 8.39], [-3.18, 3.67, 9.95], [-4.76, 4.58, 13.0], [-3.17, 3.67, 14.55], [-4.76, 4.58, 16.11], [-3.17, 3.67, 19.2], [-4.76, 4.58, 20.75], [-3.17, 3.67, 22.31], [-4.77, 4.6, 25.39], [-3.18, 3.68, 26.95], [-4.76, 4.59, 28.51], [-7.94, 0.92, 6.84], [-0.0, 1.83, 8.39], [-7.94, 0.92, 9.95], [0.0, 1.83, 13.0], [-7.94, 0.92, 14.55], [0.0, 1.83, 16.11], [-7.94, 0.92, 19.2], [0.0, 1.83, 20.75], [-7.94, 0.92, 22.31], [-0.02, 1.86, 25.41], [-7.95, 0.95, 26.95], [-0.02, 1.86, 28.51], [-0.0, 3.67, 6.84], [-1.59, 4.58, 8.39], [-0.0, 3.67, 9.95], [-1.59, 4.58, 13.0], [0.0, 3.67, 14.55], [-1.59, 4.58, 16.11], [0.0, 3.67, 19.2], [-1.59, 4.58, 20.75], [0.0, 3.67, 22.31], [-1.6, 4.6, 25.4], [-0.01, 3.7, 26.96], [-1.61, 4.59, 28.52], [-3.26, 3.31, 50.54], [-1.15, 4.42, 50.28], [-3.08, 1.01, 50.42], [-5.5, 3.62, 50.82], [-6.26, 3.52, 49.3], [-1.68, 0.45, 49.44], [-0.04, 3.51, 48.46], [-4.72, 3.24, 48.36], [-2.15, 2.31, 48.41], [-2.65, 5.02, 48.21], [-4.7, 0.74, 48.34], [-0.09, 0.63, 48.46], [-6.9, 4.97, 48.48], [-7.3, 2.28, 48.55], [-3.15, 3.48, 47.28], [-7.94, 0.78, 47.52], [-6.4, 3.5, 46.21], [-1.58, 3.69, 46.22], [-4.2, 4.7, 46.2], [-3.75, 1.96, 46.27], [-1.51, 0.78, 46.26], [-6.33, 0.97, 46.33], [-8.84, 2.05, 46.29], [-8.57, 4.8, 46.33], [-9.52, 3.52, 45.21], [-4.75, 0.74, 45.19], [-3.17, 3.51, 44.12], [-7.93, 3.32, 44.12], [-5.39, 2.24, 44.12], [-5.71, 4.98, 44.12], [-7.93, 0.76, 44.12], [-3.17, 0.57, 44.12], [-0.62, 4.99, 44.12], [-0.94, 2.23, 44.12], [-6.34, 3.51, 43.04], [-1.58, 0.76, 43.04], [-9.52, 3.51, 41.96], [-4.75, 3.7, 41.96], [-7.29, 4.79, 41.96], [-6.97, 2.04, 41.96], [-4.75, 0.76, 41.96], [-9.51, 0.95, 41.96], [-2.53, 2.04, 41.96], [-2.21, 4.79, 41.96], [-3.16, 3.51, 40.88], [-7.93, 0.76, 40.88], [-6.34, 3.51, 39.81], [-1.58, 3.32, 39.81], [-8.56, 2.24, 39.81], [-8.88, 4.98, 39.8], [-1.58, 0.76, 39.81], [-6.34, 0.57, 39.81], [-3.8, 4.99, 39.81], [-4.12, 2.23, 39.8], [-9.51, 3.51, 38.73], [-4.75, 0.76, 38.73], [-3.17, 3.51, 37.65], [-7.92, 3.7, 37.65], [-0.94, 4.79, 37.65], [-0.62, 2.04, 37.65], [-7.93, 0.76, 37.65], [-3.16, 0.95, 37.65], [-5.7, 2.04, 37.65], [-5.38, 4.79, 37.65], [-6.35, 3.53, 36.56], [-1.57, 0.75, 36.56], [-0.05, 3.49, 35.51], [-4.76, 3.28, 35.44], [-2.26, 2.2, 35.46], [-2.51, 4.95, 35.46], [-4.7, 0.77, 35.56], [-9.51, 0.57, 35.53], [-6.89, 5.08, 35.55], [-7.36, 2.32, 35.49], [-3.15, 3.48, 34.26], [-7.94, 0.81, 34.48], [-6.36, 3.55, 33.36], [-1.48, 3.65, 33.32], [-4.16, 4.82, 33.34], [-3.8, 2.0, 33.16], [-1.55, 0.73, 33.31], [-6.36, 1.09, 33.41], [-8.99, 1.98, 33.34], [-8.42, 4.76, 33.54], [-9.39, 3.76, 32.36], [-4.84, 0.72, 32.49], [-7.94, 3.24, 31.39], [-5.65, 0.32, 31.04], [-7.88, 0.89, 31.19], [-0.42, 5.28, 31.48]], "largest_force_eV_per_A": 0.071}, "notes_on_the_results": {"warnings": ["LaAlO₃'s bare levels, and so the dipole, are those of its partly filled plane, and may be far from a real surface's. So may the line-up, where the crystals hardly bond."]}, "run_times": ["structure search with the learned potential PET-MAD and D3 (162 atoms): 669 s on 16 vCPUs (AMD EPYC).", "r²SCAN+rVV10 potentials and edges of a bulk crystal in our DFT code, 2 runs (6 to 10 atoms): 5 to 9 s each on 16 vCPUs (Intel Xeon).", "HSE06 band edges of a bulk crystal in our DFT code, 2 runs (6 to 10 atoms): 6 s each on 16 vCPUs (AMD EPYC).", "r²SCAN+rVV10 relaxation of a slab in our DFT code, 3 runs (72 to 162 atoms): 53 to 756 s each on 16 vCPUs (AMD EPYC).", "r²SCAN+rVV10 single point of a slab in our DFT code, 3 runs (72 to 162 atoms): 29 to 166 s each on 16 vCPUs (AMD EPYC)."]}